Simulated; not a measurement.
{"material": "F-43m ZnTe(110) on Pnma YAlO₃(001)", "family": "junctions of semiconductors and insulators", "design": {"substrate": "YAlO3", "film": "ZnTe", "fit": 1}, "method": "One abrupt interface between two stoichiometric slabs in vacuum, at 0 K, with the film strained to the substrate. Indices are on the axes of each space group's standard setting. Each crystal was relaxed beforehand in r²SCAN+rVV10 in VASP. The learned potential PET-MAD ranked its faces and endings, and with D3 chose the arrangement, and but for magnetic metals and some other magnets set the film's thinning and inner displacements and each slab's far face, which DFT holds as they are. r²SCAN+rVV10 in our DFT code (PAW, 480 eV, dipole correction) relaxed up to 6 Å on each side of the interface, and the same atoms of each slab alone, for up to three pairs of endings. The values are those of the pair with the highest work of separation less the cost of its two cuts, which is the potential's less what the bare slabs gain in DFT. Band edges are those of the unstrained bulk crystals in HSE06, plus any spin–orbit shift from r²SCAN in VASP, lined up by the atoms' potentials in each slab's middle, and followed to the interface along any field there.", "check_against_measurements": {"summary": "The valence offsets were compared with published measurements on 103 pairs, whatever face was measured, and the conduction offsets on 40, many of them derived from measured gaps. They were 0.91 and 0.93 eV off (root mean square). Half of the valence offsets were within 0.38 eV, but 19 missed by over 1 eV, and the worst by 3.9 eV. Sorted afterwards, those with a face that is said to be made neutral by a partly filled plane, or with a warning of a field, did no better than predicting no change, and those with a gap of over 6 eV were about 1.2 eV off. The work and the dipole are unchecked. About a fifth of the library was added after this comparison: most of its magnets, ordered alloys and semimetals, every crystal of over 24 atoms, and those with Pr, Nd or a noble gas.", "properties": {"valence offset": {"bar": "missed, with a mean error in a change of 0.92 eV, against a bar of 0.35 and 1.76 for predicting no change", "least_change_taken_as_resolved": "0.95 eV"}, "conduction offset": {"bar": "missed, with a mean error in a change of 0.70 eV, against a bar of 0.35 and 1.42 for predicting no change", "least_change_taken_as_resolved": "0.95 eV"}}}, "known_limit": "Our DFT code often warns that a k-mesh, which is shifted off Γ, lacks the crystal's symmetry. For 107 bulk crystals with that warning, the HSE06 gaps were within 0.1 eV of VASP's. Its effect on the slabs is untested.", "warnings": ["Nothing tests how far the two crystals would react in time, or whether this interface could be grown. Other faces, endings or oxygen contents can give very different values."], "caution": "Some of these results are doubtful; see the notes after them.", "substrate": {"formula": "YAlO3", "space_group": "Pnma", "lattice_lengths_A": [5.308, 7.359, 5.168], "face": "(001)", "cells_in_the_ending": 1, "outer_planes_before_relaxing": "O, O at 0.5 Å, O at 1.1 Å, Y₂Al₂ at 1.5 Å (the cut goes through a plane of O₂, and leaves it partly filled, with O)", "on_the_relaxed_bare_face": "each element's outermost atom lies at a depth of 0.0 Å for O, 0.9 Å for Y and 1.0 Å for Al", "hse06_gap_eV": 7.36, "r2scan_rvv10_gap_without_spin_orbit_coupling_eV": 6.24, "spin_orbit_coupling_included": true, "bare_ionisation_energy_eV": 8.2, "bare_electron_affinity_eV": 0.84}, "film": {"formula": "ZnTe", "space_group": "F-43m", "lattice_lengths_A": [6.085, 6.085, 6.085], "face": "(110)", "cells_in_the_ending": 1, "outer_planes_before_relaxing": "ZnTe, ZnTe at 2.2 Å", "on_the_relaxed_bare_face": "each element's outermost atom lies at a depth of 0.0 Å for Te and 0.7 Å for Zn", "note": "The lattice lengths are the unstrained crystal's, and the bare levels the strained film's.", "hse06_gap_eV": 2.03, "r2scan_rvv10_gap_without_spin_orbit_coupling_eV": 1.83, "spin_orbit_coupling_included": true, "bare_ionisation_energy_eV": 5.37, "bare_electron_affinity_eV": 3.34}, "fit": "3 cells of ZnTe(110) on 2 of YAlO₃(001), with [1-1-2] along [010], in 78.1 Å² and 194 atoms; the film is strained by +0.7% and −1.3% in the plane and +0.4% along its normal", "values": {"valence_offset_eV": 3.29, "conduction_offset_eV": -2.03, "work_of_separation_J_per_m2": 0.69, "shortest_distance_across_A": 1.96, "interface_dipole_eV": 0.46, "alignment": "straddling (type I), with the lower conduction edge in ZnTe and the higher valence edge in ZnTe"}, "standard_errors": {"work_of_separation_J_per_m2": 0.08, "valence_offset_eV": 0.13, "conduction_offset_eV": 0.13, "interface_dipole_eV": 0.13, "shortest_distance_across_A": 0.01}, "definitions": {"valence_offset_eV": "The film's valence edge less the substrate's.", "conduction_offset_eV": "The film's conduction edge less the substrate's.", "work_of_separation_J_per_m2": "The energy to part the interface into two relaxed slabs, with the film still strained.", "shortest_distance_across_A": "The shortest distance between an atom of the substrate and one of the film.", "interface_dipole_eV": "How far joining raises the film's levels against the substrate's, from where a common vacuum level puts them.", "standard_errors": "Rough allowances for tied endings, a field in a slab, charge in r²SCAN's bands or a semimetal's gap on the k-mesh. They aren't statistical, and leave out the method's own error."}, "search": ["the learned potential PET-MAD, with D3's dispersion, relaxed 48 placings of 2 pairs of endings, and has a work of separation of 0.73 J/m² for this one", "YAlO₃ ends, before relaxing and in one cell of its face, in O, O at 0.5 Å, O at 1.1 Å, Y₂Al₂ at 1.5 Å (the cut goes through a plane of O₂, and leaves it partly filled, with O)", "ZnTe ends, before relaxing and in one cell of its face, in ZnTe, ZnTe at 2.2 Å"], "other_endings": ["in the same DFT with YAlO₃ ending in O₂, O at 0.6 Å, Y₂Al₂ at 1.1 Å, O at 1.5 Å, which ranks 0.01 J/m² behind: valence offset +3.03 eV, conduction offset −2.29 eV, dipole +0.72 eV and work of separation 0.54 J/m², with a bare ionisation energy of 7.68 eV for YAlO₃ and Zn–O nearest across (its joined cell's furthest atom, of Y, moved 0.82 Å)", "another pair of endings ties with the first, in this ranking or in the potential's alone, so its values could have come first"], "bonding": "shortest distance across 1.96 Å (Zn–O, the film's atom first); contacts within 1.17 times their covalent radii and 0.7 Å of both atoms' shortest: Zn–O 3.8 per nm² at 1.96–2.12 Å, Te–Y 3.8 per nm² at 3.06–3.46 Å", "structure": {"cell_A": [[0.0, 7.359, 0.0], [-10.616, 0.0, 0.0], [0.0, 0.0, 50.4]], "symbols": "O O O Y Al Al Y O O O O O O Y Al Al Y O O O O O O Y Al Al Y O O O O O O Y Al Al Y O O O O O O Y Al Al Y O O O O O O Y Al Al Y O O O O O O Y Al Al Y O O O O O O Y Al Al Y O O O O O O Y Al Al Y O O O O O O Y Al Al Y O O O O O O Y Al Al Y O O O O O O Y Al Al Y O O O O O O Y Al Al Y O O O O O O Y Al Al Y O O O Zn Te Zn Te Zn Te Zn Te Zn Te Zn Te Zn Te Zn Te Zn Te Zn Te Zn Te Zn Te Zn Te Zn Te Zn Te Zn Te Zn Te Zn Te Zn Te Zn Te Zn Te Zn Te Zn Te Zn Te Zn Te Zn Te Zn Te", "substrate_atoms": 140, "positions_from_the_learned_potential_A": [[-1.92, 0.11, 6.78], [-3.6, 3.61, 6.87], [-5.16, 5.62, 7.38], [-2.55, 1.98, 7.77], [-5.67, 7.31, 7.81], [-5.12, 3.79, 7.86], [-2.85, 5.64, 7.71], [-0.11, 1.83, 7.98], [-1.51, 3.99, 8.74], [-1.44, 6.95, 9.17], [-4.22, 3.94, 9.44], [-4.11, 7.13, 9.2], [-2.74, 1.86, 10.0], [-0.21, 5.53, 10.37], [-2.65, 7.35, 10.44], [-2.65, 3.69, 10.44], [-5.06, 1.82, 10.43], [-2.56, 5.5, 10.89], [-1.08, 3.36, 11.47], [-1.12, 0.36, 11.56], [-3.74, 3.34, 11.97], [-3.79, 0.32, 11.91], [-5.2, 5.52, 12.59], [-2.38, 1.84, 12.96], [-5.31, 0.0, 13.02], [-5.31, 3.68, 13.02], [-2.93, 5.52, 13.08], [-0.11, 1.84, 13.45], [-1.56, 4.0, 14.09], [-1.56, 7.04, 14.09], [-4.21, 4.0, 14.54], [-4.21, 7.04, 14.54], [-2.77, 1.84, 15.18], [-0.28, 5.52, 15.54], [-2.65, 0.0, 15.6], [-2.65, 3.68, 15.6], [-5.03, 1.84, 15.67], [-2.54, 5.52, 16.03], [-1.1, 3.36, 16.67], [-1.1, 0.32, 16.67], [-3.75, 3.36, 17.12], [-3.75, 0.32, 17.12], [-5.2, 5.52, 17.76], [-2.38, 1.84, 18.13], [-5.31, 0.0, 18.19], [-5.31, 3.68, 18.19], [-2.93, 5.52, 18.25], [-0.11, 1.84, 18.62], [-1.57, 4.0, 19.23], [-1.52, 7.05, 19.3], [-4.24, 3.96, 19.73], [-4.19, 7.02, 19.64], [-2.73, 1.85, 20.33], [-0.28, 5.53, 20.74], [-2.69, 0.02, 20.75], [-2.67, 3.65, 20.76], [-5.11, 1.81, 20.8], [-2.63, 5.5, 21.09], [-1.09, 3.49, 21.78], [-1.26, 0.18, 22.03], [-3.77, 3.33, 22.4], [-3.93, 0.4, 22.05], [-5.14, 5.46, 23.04], [-2.56, 1.71, 23.55], [-5.04, 7.34, 23.44], [-5.44, 3.61, 23.29], [-2.77, 5.45, 23.28], [-0.26, 1.79, 23.71], [-1.74, 3.91, 24.35], [-3.44, 7.12, 24.36], [-7.22, 0.11, 6.78], [-8.91, 3.61, 6.87], [-10.47, 5.62, 7.38], [-7.86, 1.98, 7.77], [-0.36, 7.31, 7.81], [-10.42, 3.79, 7.86], [-8.16, 5.64, 7.71], [-5.42, 1.83, 7.98], [-6.82, 3.99, 8.74], [-6.75, 6.95, 9.17], [-9.53, 3.94, 9.44], [-9.42, 7.13, 9.2], [-8.05, 1.86, 10.0], [-5.52, 5.53, 10.37], [-7.96, 7.35, 10.44], [-7.95, 3.69, 10.44], [-10.36, 1.82, 10.43], [-7.87, 5.5, 10.89], [-6.38, 3.36, 11.47], [-6.43, 0.36, 11.56], [-9.05, 3.34, 11.97], [-9.1, 0.32, 11.91], [-10.51, 5.52, 12.59], [-7.69, 1.84, 12.96], [0.0, 0.0, 13.02], [0.0, 3.68, 13.02], [-8.24, 5.52, 13.08], [-5.42, 1.84, 13.45], [-6.86, 4.0, 14.09], [-6.86, 7.04, 14.09], [-9.52, 4.0, 14.54], [-9.52, 7.04, 14.54], [-8.07, 1.84, 15.18], [-5.58, 5.52, 15.54], [-7.96, 0.0, 15.6], [-7.96, 3.68, 15.6], [-10.34, 1.84, 15.67], [-7.85, 5.52, 16.03], [-6.41, 3.36, 16.67], [-6.41, 0.32, 16.67], [-9.06, 3.36, 17.12], [-9.06, 0.32, 17.12], [-10.51, 5.52, 17.76], [-7.69, 1.84, 18.13], [0.0, 0.0, 18.19], [0.0, 3.68, 18.19], [-8.24, 5.52, 18.25], [-5.42, 1.84, 18.62], [-6.88, 4.03, 19.26], [-6.81, 7.05, 19.37], [-9.54, 3.99, 19.76], [-9.49, 6.99, 19.67], [-8.07, 1.86, 20.33], [-5.55, 5.5, 20.74], [-7.99, 0.01, 20.82], [-7.97, 3.67, 20.8], [-10.42, 1.87, 20.85], [-7.84, 5.51, 21.28], [-6.39, 3.34, 21.76], [-6.56, 0.31, 22.23], [-9.08, 3.38, 22.46], [-9.19, 0.45, 22.1], [-10.53, 5.56, 23.13], [-7.83, 1.8, 23.58], [-10.41, 0.08, 23.33], [-0.17, 3.63, 23.39], [-8.1, 5.41, 23.52], [-5.28, 1.83, 24.03], [-6.93, 3.76, 24.28], [-9.01, 7.34, 24.53], [-1.42, 3.85, 42.89], [-2.49, 1.63, 43.62], [-1.7, 0.56, 41.35], [-2.59, 5.45, 41.24], [-5.23, 1.76, 39.09], [-2.59, 1.75, 39.13], [-1.7, 0.55, 36.96], [-2.6, 5.44, 36.96], [-1.7, 4.23, 34.8], [-2.6, 1.76, 34.8], [-1.7, 0.55, 32.64], [-2.6, 5.44, 32.64], [-1.71, 4.24, 30.47], [-2.64, 1.8, 30.59], [-1.69, 0.47, 28.58], [-2.59, 5.44, 28.3], [-1.53, 4.05, 26.34], [-2.62, 1.77, 26.59], [-8.49, 6.3, 42.89], [-9.57, 4.08, 43.62], [-8.78, 3.02, 41.35], [-9.67, 0.54, 41.24], [-1.69, 4.22, 39.09], [-9.66, 4.2, 39.13], [-8.78, 3.0, 36.96], [-9.68, 0.53, 36.96], [-8.78, 6.68, 34.8], [-9.68, 4.21, 34.8], [-8.78, 3.0, 32.64], [-9.68, 0.53, 32.64], [-8.73, 6.66, 30.51], [-9.68, 4.22, 30.48], [-8.73, 2.99, 28.36], [-9.7, 0.56, 28.42], [-8.81, 6.67, 26.37], [-9.56, 4.13, 26.14], [-4.95, 1.4, 42.89], [-6.03, 6.53, 43.62], [-5.24, 5.47, 41.35], [-6.13, 2.99, 41.24], [-8.77, 6.67, 39.09], [-6.13, 6.65, 39.13], [-5.24, 5.45, 36.96], [-6.14, 2.99, 36.96], [-5.24, 1.77, 34.8], [-6.14, 6.67, 34.8], [-5.24, 5.45, 32.64], [-6.14, 2.99, 32.64], [-5.28, 1.8, 30.44], [-6.11, 6.66, 30.44], [-5.22, 5.46, 28.25], [-6.13, 3.01, 28.24], [-5.17, 1.72, 26.12], [-6.19, 6.67, 26.09]], "relaxed_positions_A": [[-1.92, 0.11, 6.78], [-3.6, 3.61, 6.87], [-5.16, 5.62, 7.38], [-2.55, 1.98, 7.77], [-5.67, 7.31, 7.81], [-5.12, 3.79, 7.86], [-2.85, 5.64, 7.71], [-0.11, 1.83, 7.98], [-1.51, 3.99, 8.74], [-1.44, 6.95, 9.17], [-4.22, 3.94, 9.44], [-4.11, 7.13, 9.2], [-2.74, 1.86, 10.0], [-0.21, 5.53, 10.37], [-2.65, 7.35, 10.44], [-2.65, 3.69, 10.44], [-5.06, 1.82, 10.43], [-2.56, 5.5, 10.89], [-1.08, 3.36, 11.47], [-1.12, 0.36, 11.56], [-3.74, 3.34, 11.97], [-3.79, 0.32, 11.91], [-5.2, 5.52, 12.59], [-2.38, 1.84, 12.96], [-5.31, 0.0, 13.02], [-5.31, 3.68, 13.02], [-2.93, 5.52, 13.08], [-0.11, 1.84, 13.45], [-1.56, 4.0, 14.09], [-1.56, 7.04, 14.09], [-4.21, 4.0, 14.54], [-4.21, 7.04, 14.54], [-2.77, 1.84, 15.18], [-0.28, 5.52, 15.54], [-2.65, 0.0, 15.6], [-2.65, 3.68, 15.6], [-5.03, 1.84, 15.67], [-2.54, 5.52, 16.03], [-1.1, 3.36, 16.67], [-1.1, 0.32, 16.67], [-3.75, 3.36, 17.12], [-3.75, 0.32, 17.12], [-5.2, 5.52, 17.76], [-2.38, 1.84, 18.13], [-5.31, 0.0, 18.19], [-5.31, 3.68, 18.19], [-2.93, 5.52, 18.25], [-0.11, 1.84, 18.62], [-1.56, 4.0, 19.23], [-1.52, 7.05, 19.29], [-4.24, 3.96, 19.73], [-4.2, 7.02, 19.63], [-2.73, 1.85, 20.33], [-0.28, 5.53, 20.75], [-2.69, 0.02, 20.74], [-2.67, 3.65, 20.76], [-5.11, 1.8, 20.8], [-2.62, 5.51, 21.09], [-1.1, 3.49, 21.79], [-1.25, 0.18, 22.01], [-3.78, 3.33, 22.39], [-3.93, 0.4, 22.04], [-5.14, 5.46, 23.05], [-2.55, 1.71, 23.53], [-5.02, 7.34, 23.43], [-5.44, 3.6, 23.28], [-2.75, 5.44, 23.28], [-0.25, 1.79, 23.71], [-1.73, 3.9, 24.35], [-3.43, 7.13, 24.34], [-7.22, 0.11, 6.78], [-8.91, 3.61, 6.87], [-10.47, 5.62, 7.38], [-7.86, 1.98, 7.77], [-0.36, 7.31, 7.81], [-10.42, 3.79, 7.86], [-8.16, 5.64, 7.71], [-5.42, 1.83, 7.98], [-6.82, 3.99, 8.74], [-6.75, 6.95, 9.17], [-9.53, 3.94, 9.44], [-9.42, 7.13, 9.2], [-8.05, 1.86, 10.0], [-5.52, 5.53, 10.37], [-7.96, 7.35, 10.44], [-7.95, 3.69, 10.44], [-10.36, 1.82, 10.43], [-7.87, 5.5, 10.89], [-6.38, 3.36, 11.47], [-6.43, 0.36, 11.56], [-9.05, 3.34, 11.97], [-9.1, 0.32, 11.91], [-10.51, 5.52, 12.59], [-7.69, 1.84, 12.96], [0.0, 0.0, 13.02], [0.0, 3.68, 13.02], [-8.24, 5.52, 13.08], [-5.42, 1.84, 13.45], [-6.86, 4.0, 14.09], [-6.86, 7.04, 14.09], [-9.52, 4.0, 14.54], [-9.52, 7.04, 14.54], [-8.07, 1.84, 15.18], [-5.58, 5.52, 15.54], [-7.96, 0.0, 15.6], [-7.96, 3.68, 15.6], [-10.34, 1.84, 15.67], [-7.85, 5.52, 16.03], [-6.41, 3.36, 16.67], [-6.41, 0.32, 16.67], [-9.06, 3.36, 17.12], [-9.06, 0.32, 17.12], [-10.51, 5.52, 17.76], [-7.69, 1.84, 18.13], [0.0, 0.0, 18.19], [0.0, 3.68, 18.19], [-8.24, 5.52, 18.25], [-5.42, 1.84, 18.62], [-6.88, 4.03, 19.25], [-6.81, 7.05, 19.36], [-9.53, 4.0, 19.76], [-9.49, 6.99, 19.67], [-8.07, 1.86, 20.33], [-5.54, 5.51, 20.75], [-7.99, 0.01, 20.81], [-7.97, 3.67, 20.8], [-10.42, 1.87, 20.85], [-7.84, 5.51, 21.28], [-6.39, 3.34, 21.76], [-6.55, 0.3, 22.22], [-9.09, 3.38, 22.45], [-9.18, 0.45, 22.09], [-10.54, 5.56, 23.13], [-7.82, 1.79, 23.57], [-10.4, 0.08, 23.32], [-0.17, 3.62, 23.38], [-8.09, 5.4, 23.53], [-5.27, 1.82, 24.01], [-6.93, 3.74, 24.27], [-9.0, 7.33, 24.52], [-1.41, 3.85, 42.92], [-2.49, 1.63, 43.64], [-1.7, 0.57, 41.37], [-2.59, 5.45, 41.27], [-5.23, 1.77, 39.11], [-2.58, 1.75, 39.16], [-1.7, 0.55, 36.99], [-2.59, 5.44, 36.99], [-1.7, 4.23, 34.83], [-2.59, 1.76, 34.83], [-1.7, 0.55, 32.67], [-2.59, 5.44, 32.67], [-1.71, 4.24, 30.49], [-2.64, 1.8, 30.62], [-1.7, 0.47, 28.62], [-2.59, 5.43, 28.31], [-1.52, 4.02, 26.35], [-2.61, 1.73, 26.59], [-8.49, 6.31, 42.92], [-9.56, 4.08, 43.64], [-8.78, 3.02, 41.37], [-9.67, 0.54, 41.27], [-1.69, 4.22, 39.11], [-9.66, 4.2, 39.16], [-8.77, 3.0, 36.99], [-9.67, 0.54, 36.99], [-8.77, 6.68, 34.83], [-9.67, 4.22, 34.83], [-8.77, 3.0, 32.67], [-9.67, 0.54, 32.67], [-8.73, 6.67, 30.54], [-9.68, 4.22, 30.51], [-8.72, 3.0, 28.39], [-9.71, 0.57, 28.45], [-8.84, 6.71, 26.38], [-9.57, 4.15, 26.18], [-4.95, 1.4, 42.92], [-6.03, 6.53, 43.64], [-5.24, 5.47, 41.37], [-6.13, 3.0, 41.27], [-8.76, 6.67, 39.11], [-6.12, 6.65, 39.16], [-5.23, 5.46, 36.99], [-6.13, 2.99, 36.99], [-5.23, 1.78, 34.83], [-6.13, 6.67, 34.83], [-5.23, 5.46, 32.67], [-6.13, 2.99, 32.67], [-5.28, 1.81, 30.45], [-6.11, 6.66, 30.47], [-5.22, 5.46, 28.29], [-6.13, 3.01, 28.25], [-5.16, 1.7, 26.12], [-6.22, 6.68, 26.15]], "largest_force_eV_per_A": 0.069}, "notes_on_the_results": {"warnings": ["YAlO₃'s bare levels, and so the dipole, are those of its partly filled plane, and may be far from a real surface's. So may the line-up, where the crystals hardly bond."]}, "run_times": ["structure search with the learned potential PET-MAD and D3 (194 atoms): 787 s on 16 vCPUs (AMD EPYC).", "r²SCAN+rVV10 potentials and edges of a bulk crystal in our DFT code, 2 runs (2 to 20 atoms): 4 to 11 s each on 16 vCPUs (AMD EPYC).", "HSE06 band edges of a bulk crystal in our DFT code, 2 runs (2 to 20 atoms): 8 to 26 s each on 16 vCPUs (AMD EPYC, Intel Xeon).", "r²SCAN+rVV10 relaxation of a slab in our DFT code, 5 runs (54 to 194 atoms): 59 to 323 s each on 16 vCPUs (Intel Xeon).", "r²SCAN+rVV10 single point of a slab in our DFT code, 5 runs (54 to 194 atoms): 42 to 315 s each on 16 vCPUs (Intel Xeon)."]}